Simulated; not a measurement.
{"material": "Fdd2 Au₂O₃(010) on Fd-3m La₂Zr₂O₇(110)", "family": "junctions of semiconductors and insulators", "design": {"substrate": "La2Zr2O7", "film": "Au2O3", "fit": 1}, "method": "One abrupt interface between two stoichiometric slabs in vacuum, at 0 K, with the film strained to the substrate. Indices are on the axes of each space group's standard setting. Each crystal was relaxed beforehand in r²SCAN+rVV10 in VASP. The learned potential PET-MAD ranked its faces and endings, and with D3 chose the arrangement, and but for magnetic metals and some other magnets set the film's thinning and inner displacements and each slab's far face, which DFT holds as they are. r²SCAN+rVV10 in our DFT code (PAW, 480 eV, dipole correction) relaxed up to 6 Å on each side of the interface, and the same atoms of each slab alone, for up to three pairs of endings. The values are those of the pair with the highest work of separation less the cost of its two cuts, which is the potential's less what the bare slabs gain in DFT. Band edges are those of the unstrained bulk crystals in HSE06, plus any spin–orbit shift from r²SCAN in VASP, lined up by the atoms' potentials in each slab's middle, and followed to the interface along any field there.", "check_against_measurements": {"summary": "The valence offsets were compared with published measurements on 103 pairs, whatever face was measured, and the conduction offsets on 40, many of them derived from measured gaps. They were 0.91 and 0.93 eV off (root mean square). Half of the valence offsets were within 0.38 eV, but 19 missed by over 1 eV, and the worst by 3.9 eV. Sorted afterwards, those with a face that is said to be made neutral by a partly filled plane, or with a warning of a field, did no better than predicting no change, and those with a gap of over 6 eV were about 1.2 eV off. The work and the dipole are unchecked. About a fifth of the library was added after this comparison: most of its magnets, ordered alloys and semimetals, every crystal of over 24 atoms, and those with Pr, Nd or a noble gas.", "properties": {"valence offset": {"bar": "missed, with a mean error in a change of 0.92 eV, against a bar of 0.35 and 1.76 for predicting no change", "least_change_taken_as_resolved": "0.95 eV"}, "conduction offset": {"bar": "missed, with a mean error in a change of 0.70 eV, against a bar of 0.35 and 1.42 for predicting no change", "least_change_taken_as_resolved": "0.95 eV"}}}, "known_limit": "Our DFT code often warns that a k-mesh, which is shifted off Γ, lacks the crystal's symmetry. For 107 bulk crystals with that warning, the HSE06 gaps were within 0.1 eV of VASP's. Its effect on the slabs is untested.", "warnings": ["Nothing tests how far the two crystals would react in time, or whether this interface could be grown. Other faces, endings or oxygen contents can give very different values."], "caution": "Some of these results are doubtful; see the notes after them.", "substrate": {"formula": "La2Zr2O7", "space_group": "Fd-3m", "lattice_lengths_A": [10.784, 10.784, 10.784], "face": "(110)", "cells_in_the_ending": 1, "outer_planes_before_relaxing": "O₂, LaZr at 0.3 Å, O₂ at 0.7 Å, La₂Zr₂O₆ at 2.2 Å (the cut goes through a plane of O₄, and leaves it partly filled, with O₂)", "on_the_relaxed_bare_face": "each element's outermost atom lies at a depth of 0.0 Å for O, 0.2 Å for La and 0.3 Å for Zr", "hse06_gap_eV": 5.55, "r2scan_rvv10_gap_without_spin_orbit_coupling_eV": 4.49, "spin_orbit_coupling_included": true, "bare_ionisation_energy_eV": 6.64, "bare_electron_affinity_eV": 1.1}, "film": {"formula": "Au2O3", "space_group": "Fdd2", "lattice_lengths_A": [10.542, 12.862, 3.847], "face": "(010)", "cells_in_the_ending": 1, "outer_planes_before_relaxing": "O, Au at 0.5 Å, O at 1.1 Å, Au at 1.6 Å", "on_the_relaxed_bare_face": "each element's outermost atom lies at a depth of 0.0 Å for O and 0.5 Å for Au", "note": "The lattice lengths are the unstrained crystal's, and the bare levels the strained film's.", "hse06_gap_eV": 2.5, "r2scan_rvv10_gap_without_spin_orbit_coupling_eV": 1.28, "spin_orbit_coupling_included": true, "bare_ionisation_energy_eV": 7.6, "bare_electron_affinity_eV": 5.1}, "fit": "4 cells of Au₂O₃(010) on 1 of La₂Zr₂O₇(110), with [001] along [1-10], in 82.2 Å² and 250 atoms; the film is strained by +2.3% and −0.9% in the plane and −0.6% along its normal", "values": {"valence_offset_eV": 0.26, "conduction_offset_eV": -2.79, "work_of_separation_J_per_m2": 1.69, "shortest_distance_across_A": 1.96, "interface_dipole_eV": 1.21, "alignment": "straddling (type I), with the lower conduction edge in Au₂O₃ and the higher valence edge in Au₂O₃"}, "standard_errors": {}, "definitions": {"valence_offset_eV": "The film's valence edge less the substrate's.", "conduction_offset_eV": "The film's conduction edge less the substrate's.", "work_of_separation_J_per_m2": "The energy to part the interface into two relaxed slabs, with the film still strained.", "shortest_distance_across_A": "The shortest distance between an atom of the substrate and one of the film.", "interface_dipole_eV": "How far joining raises the film's levels against the substrate's, from where a common vacuum level puts them."}, "search": ["the learned potential PET-MAD, with D3's dispersion, relaxed 32 placings, and has a work of separation of 1.93 J/m² for this one", "La₂Zr₂O₇ ends, before relaxing and in one cell of its face, in O₂, LaZr at 0.3 Å, O₂ at 0.7 Å, La₂Zr₂O₆ at 2.2 Å (the cut goes through a plane of O₄, and leaves it partly filled, with O₂)", "Au₂O₃ ends, before relaxing and in one cell of its face, in O, Au at 0.5 Å, O at 1.1 Å, Au at 1.6 Å"], "other_endings": [], "bonding": "shortest distance across 1.96 Å (Au–O, the film's atom first); contacts within 1.17 times their covalent radii and 0.7 Å of both atoms' shortest: Au–O 2.4 per nm² at 1.96–1.99 Å, O–Zr 2.4 per nm² at 2.30–2.39 Å, O–La 2.4 per nm² at 2.49–2.52 Å", "structure": {"cell_A": [[7.625, 0.0, 0.0], [0.0, 10.784, 0.0], [0.0, 0.0, 56.0]], "symbols": "O O La Zr O O La La Zr Zr O O O O O O O O O O La La Zr Zr O O O O La La Zr Zr O O O O O O O O O O La La Zr Zr O O O O La La Zr Zr O O O O O O O O O O La La Zr Zr O O O O La La Zr Zr O O O O O O O O O O La La Zr Zr O O O O La La Zr Zr O O O O O O O O La Zr O O O Au O Au O O Au O Au O O Au O Au O O Au O Au O O Au O Au O O Au O Au O O Au O Au O O Au O Au O O Au O Au O O Au O Au O O Au O Au O O Au O Au O O Au O Au O O Au O Au O O Au O Au O O Au O Au O O Au O Au O O Au O Au O O Au O Au O O Au O Au O O Au O Au O O Au O Au O O Au O Au O O Au O Au O O Au O Au O O Au O Au O O Au O Au O O Au O Au O", "substrate_atoms": 110, "positions_from_the_learned_potential_A": [[5.93, 8.13, 7.11], [1.7, 8.14, 7.11], [3.81, 9.62, 7.34], [7.62, 9.26, 7.43], [1.49, 0.01, 7.66], [6.13, 0.01, 7.66], [1.93, 6.74, 9.11], [5.7, 6.74, 9.11], [1.81, 1.2, 9.28], [5.82, 1.2, 9.28], [3.81, 8.34, 9.15], [0.0, 5.55, 9.26], [0.0, 2.13, 9.2], [3.81, 0.68, 8.98], [0.0, 8.57, 9.27], [3.81, 5.23, 9.19], [1.6, 10.75, 10.8], [2.25, 2.71, 10.65], [5.37, 2.71, 10.65], [6.03, 10.75, 10.8], [7.62, 4.05, 10.95], [3.81, 9.31, 11.19], [7.62, 9.36, 11.18], [3.81, 4.12, 10.96], [6.03, 8.11, 11.44], [5.38, 5.39, 11.47], [2.24, 5.39, 11.46], [1.6, 8.11, 11.44], [5.72, 1.35, 13.0], [1.91, 1.35, 13.0], [5.72, 6.74, 13.0], [1.91, 6.74, 13.0], [0.0, 2.7, 13.0], [3.81, 0.0, 13.0], [3.81, 7.63, 13.0], [0.0, 5.85, 13.0], [3.81, 3.16, 13.0], [0.0, 10.32, 13.0], [5.39, 5.39, 14.58], [6.05, 8.09, 14.58], [1.58, 8.09, 14.58], [2.23, 5.39, 14.58], [3.81, 9.44, 14.91], [0.0, 4.04, 14.91], [3.81, 4.04, 14.91], [0.0, 9.44, 14.91], [2.23, 2.7, 15.23], [1.58, 0.0, 15.23], [6.05, 0.0, 15.23], [5.39, 2.7, 15.23], [1.91, 6.74, 16.81], [5.72, 6.74, 16.81], [1.91, 1.35, 16.81], [5.72, 1.35, 16.81], [3.81, 8.09, 16.81], [0.0, 5.39, 16.81], [0.0, 2.23, 16.81], [3.81, 0.46, 16.81], [0.0, 8.55, 16.81], [3.81, 4.93, 16.81], [1.58, 0.0, 18.39], [2.23, 2.7, 18.39], [5.39, 2.7, 18.39], [6.05, 0.0, 18.39], [0.0, 4.04, 18.72], [3.81, 9.44, 18.72], [0.0, 9.44, 18.72], [3.81, 4.04, 18.72], [6.05, 8.09, 19.04], [5.39, 5.39, 19.04], [2.23, 5.39, 19.04], [1.58, 8.09, 19.04], [5.72, 1.35, 20.62], [1.91, 1.35, 20.62], [5.72, 6.74, 20.62], [1.91, 6.74, 20.62], [0.0, 2.7, 20.62], [3.81, 0.0, 20.62], [3.81, 7.63, 20.62], [0.0, 5.85, 20.62], [3.81, 3.16, 20.62], [0.0, 10.32, 20.62], [5.4, 5.43, 22.17], [6.03, 8.13, 22.15], [1.53, 8.19, 22.04], [2.31, 5.43, 22.16], [3.73, 9.21, 22.47], [0.04, 4.14, 22.62], [3.84, 4.12, 22.62], [7.6, 9.37, 22.58], [2.19, 2.77, 22.8], [1.65, 0.04, 22.74], [5.96, 0.02, 22.83], [5.47, 2.76, 22.79], [2.12, 6.35, 25.03], [5.77, 6.7, 24.58], [1.82, 1.33, 24.25], [5.79, 1.36, 24.29], [3.75, 8.09, 24.43], [0.1, 5.54, 24.38], [0.01, 2.26, 24.46], [3.8, 1.16, 24.77], [7.49, 8.59, 24.47], [3.93, 5.01, 24.47], [1.55, 10.56, 25.48], [6.12, 10.78, 25.75], [3.74, 9.8, 26.25], [7.57, 9.52, 26.33], [5.75, 8.21, 26.53], [1.72, 8.21, 26.57], [4.57, 0.67, 48.89], [3.23, 10.14, 48.37], [1.89, 8.72, 48.14], [4.93, 1.88, 47.39], [2.46, 0.44, 46.79], [5.23, 3.14, 45.77], [1.93, 9.99, 45.29], [4.51, 0.63, 44.71], [1.9, 2.07, 44.13], [1.39, 8.94, 43.66], [2.34, 0.85, 42.56], [0.94, 10.16, 42.1], [3.53, 8.73, 41.51], [2.85, 1.91, 40.93], [4.25, 0.43, 40.47], [3.3, 3.13, 39.37], [3.8, 9.99, 38.91], [2.58, 0.64, 38.32], [3.8, 2.07, 37.73], [3.3, 8.94, 37.27], [4.25, 0.85, 36.17], [2.84, 10.16, 35.71], [1.63, 8.73, 35.12], [4.75, 1.91, 34.53], [2.34, 0.43, 34.07], [5.21, 3.13, 32.97], [1.91, 9.99, 32.52], [4.52, 0.65, 31.94], [1.91, 2.08, 31.35], [1.42, 8.91, 30.9], [2.41, 0.84, 29.85], [1.05, 10.17, 29.34], [3.77, 8.82, 28.55], [3.15, 2.0, 28.28], [4.52, 0.63, 27.87], [6.48, 6.07, 48.89], [5.14, 4.75, 48.37], [3.8, 3.32, 48.14], [6.83, 7.27, 47.39], [4.37, 5.83, 46.79], [7.14, 8.53, 45.77], [3.84, 4.6, 45.29], [6.42, 6.02, 44.71], [3.81, 7.46, 44.13], [3.3, 3.54, 43.66], [4.25, 6.24, 42.56], [2.84, 4.77, 42.1], [5.44, 3.34, 41.51], [4.75, 7.3, 40.93], [6.16, 5.83, 40.47], [5.21, 8.52, 39.37], [5.71, 4.6, 38.91], [4.49, 6.03, 38.32], [5.7, 7.46, 37.73], [5.2, 3.54, 37.27], [6.16, 6.24, 36.17], [4.75, 4.77, 35.71], [3.53, 3.34, 35.12], [6.66, 7.3, 34.53], [4.25, 5.83, 34.07], [7.11, 8.52, 32.97], [3.81, 4.62, 32.48], [6.39, 6.03, 31.91], [3.82, 7.47, 31.32], [3.29, 3.58, 30.83], [4.27, 6.28, 29.73], [2.91, 4.79, 29.19], [5.59, 3.31, 28.41], [5.02, 7.28, 28.13], [6.24, 5.82, 27.59], [0.76, 0.67, 48.89], [7.04, 10.14, 48.37], [5.71, 8.72, 48.14], [1.11, 1.88, 47.39], [6.28, 0.44, 46.79], [1.42, 3.14, 45.77], [5.74, 9.99, 45.29], [0.7, 0.63, 44.71], [5.72, 2.07, 44.13], [5.2, 8.94, 43.66], [6.16, 0.85, 42.56], [4.75, 10.16, 42.1], [7.35, 8.73, 41.51], [6.66, 1.91, 40.93], [0.44, 0.43, 40.47], [7.11, 3.13, 39.37], [7.61, 9.99, 38.91], [6.4, 0.64, 38.32], [7.61, 2.07, 37.73], [7.11, 8.94, 37.27], [0.44, 0.85, 36.17], [6.66, 10.16, 35.71], [5.44, 8.73, 35.12], [0.94, 1.91, 34.53], [6.16, 0.43, 34.07], [1.39, 3.13, 32.97], [5.72, 9.99, 32.52], [0.7, 0.64, 31.95], [5.75, 2.08, 31.36], [5.26, 8.91, 30.89], [6.3, 0.85, 29.89], [4.92, 10.21, 29.37], [7.52, 8.78, 28.48], [6.92, 1.89, 28.18], [0.59, 0.43, 27.74], [2.67, 6.07, 48.89], [1.33, 4.75, 48.37], [7.61, 3.32, 48.14], [3.02, 7.27, 47.39], [0.56, 5.83, 46.79], [3.33, 8.53, 45.77], [0.02, 4.6, 45.29], [2.61, 6.02, 44.71], [7.62, 7.46, 44.13], [7.11, 3.54, 43.66], [0.44, 6.24, 42.56], [6.66, 4.77, 42.1], [1.63, 3.34, 41.51], [0.94, 7.3, 40.93], [2.34, 5.83, 40.47], [1.39, 8.52, 39.37], [1.89, 4.6, 38.91], [0.68, 6.03, 38.32], [1.89, 7.46, 37.73], [1.39, 3.54, 37.27], [2.34, 6.24, 36.17], [0.94, 4.77, 35.71], [7.35, 3.34, 35.12], [2.85, 7.3, 34.53], [0.44, 5.83, 34.07], [3.3, 8.52, 32.97], [7.62, 4.61, 32.49], [2.6, 6.05, 31.89], [0.0, 7.45, 31.34], [7.1, 3.56, 30.84], [0.43, 6.23, 29.77], [6.7, 4.75, 29.19], [1.75, 3.36, 28.48], [1.13, 7.22, 28.16], [2.42, 5.83, 27.58]], "relaxed_positions_A": [[5.93, 8.13, 7.11], [1.7, 8.14, 7.11], [3.81, 9.62, 7.34], [7.62, 9.26, 7.43], [1.49, 0.01, 7.66], [6.13, 0.01, 7.66], [1.93, 6.74, 9.11], [5.7, 6.74, 9.11], [1.81, 1.2, 9.28], [5.82, 1.2, 9.28], [3.81, 8.34, 9.15], [0.0, 5.55, 9.26], [0.0, 2.13, 9.2], [3.81, 0.68, 8.98], [0.0, 8.57, 9.27], [3.81, 5.23, 9.19], [1.6, 10.75, 10.8], [2.25, 2.71, 10.65], [5.37, 2.71, 10.65], [6.03, 10.75, 10.8], [7.62, 4.05, 10.95], [3.81, 9.31, 11.19], [7.62, 9.36, 11.18], [3.81, 4.12, 10.96], [6.03, 8.11, 11.44], [5.38, 5.39, 11.47], [2.24, 5.39, 11.46], [1.6, 8.11, 11.44], [5.72, 1.35, 13.0], [1.91, 1.35, 13.0], [5.72, 6.74, 13.0], [1.91, 6.74, 13.0], [0.0, 2.7, 13.0], [3.81, 0.0, 13.0], [3.81, 7.63, 13.0], [0.0, 5.85, 13.0], [3.81, 3.16, 13.0], [0.0, 10.32, 13.0], [5.39, 5.39, 14.58], [6.05, 8.09, 14.58], [1.58, 8.09, 14.58], [2.23, 5.39, 14.58], [3.81, 9.44, 14.91], [0.0, 4.04, 14.91], [3.81, 4.04, 14.91], [0.0, 9.44, 14.91], [2.23, 2.7, 15.23], [1.58, 0.0, 15.23], [6.05, 0.0, 15.23], [5.39, 2.7, 15.23], [1.91, 6.74, 16.81], [5.72, 6.74, 16.81], [1.91, 1.35, 16.81], [5.72, 1.35, 16.81], [3.81, 8.09, 16.81], [0.0, 5.39, 16.81], [0.0, 2.23, 16.81], [3.81, 0.46, 16.81], [0.0, 8.55, 16.81], [3.81, 4.93, 16.81], [1.58, 0.0, 18.39], [2.23, 2.7, 18.39], [5.39, 2.7, 18.39], [6.05, 0.0, 18.39], [0.0, 4.04, 18.72], [3.81, 9.44, 18.72], [0.0, 9.44, 18.72], [3.81, 4.04, 18.72], [6.05, 8.09, 19.04], [5.39, 5.39, 19.04], [2.23, 5.39, 19.04], [1.58, 8.09, 19.04], [5.72, 1.35, 20.62], [1.91, 1.35, 20.62], [5.72, 6.74, 20.62], [1.91, 6.74, 20.62], [0.0, 2.7, 20.62], [3.81, 0.0, 20.62], [3.81, 7.63, 20.62], [0.0, 5.85, 20.62], [3.81, 3.16, 20.62], [0.0, 10.32, 20.62], [5.38, 5.42, 22.18], [6.06, 8.12, 22.16], [1.56, 8.1, 22.21], [2.26, 5.42, 22.18], [3.81, 9.26, 22.41], [0.0, 4.11, 22.59], [3.82, 4.11, 22.62], [7.62, 9.38, 22.54], [2.19, 2.75, 22.84], [1.66, 0.02, 22.79], [5.96, -0.0, 22.87], [5.45, 2.75, 22.87], [1.97, 6.64, 24.55], [5.7, 6.66, 24.56], [1.83, 1.32, 24.29], [5.79, 1.34, 24.32], [3.81, 8.23, 24.44], [0.02, 5.53, 24.35], [0.01, 2.2, 24.55], [3.81, 1.18, 24.87], [7.53, 8.57, 24.48], [3.82, 5.12, 24.43], [1.57, 10.55, 25.56], [6.14, 10.77, 25.83], [3.76, 9.74, 26.26], [7.6, 9.46, 26.31], [5.77, 8.17, 26.58], [1.75, 8.13, 26.57], [4.59, 0.65, 48.92], [3.25, 10.12, 48.4], [1.91, 8.69, 48.17], [4.94, 1.86, 47.42], [2.48, 0.41, 46.82], [5.25, 3.11, 45.8], [1.95, 9.97, 45.32], [4.53, 0.61, 44.74], [1.92, 2.05, 44.16], [1.41, 8.91, 43.69], [2.36, 0.82, 42.59], [0.96, 10.14, 42.13], [3.55, 8.71, 41.54], [2.87, 1.88, 40.96], [4.27, 0.41, 40.5], [3.32, 3.11, 39.4], [3.82, 9.97, 38.93], [2.6, 0.62, 38.35], [3.82, 2.05, 37.76], [3.32, 8.91, 37.3], [4.27, 0.82, 36.2], [2.86, 10.14, 35.74], [1.65, 8.71, 35.15], [4.77, 1.88, 34.56], [2.36, 0.41, 34.1], [5.23, 3.11, 33.0], [1.93, 9.96, 32.54], [4.56, 0.63, 31.97], [1.95, 2.06, 31.4], [1.44, 8.89, 30.91], [2.45, 0.81, 29.91], [1.11, 10.15, 29.34], [3.82, 8.8, 28.61], [3.13, 1.95, 28.36], [4.54, 0.64, 27.92], [6.5, 6.04, 48.92], [5.16, 4.72, 48.4], [3.82, 3.3, 48.17], [6.85, 7.25, 47.42], [4.39, 5.81, 46.82], [7.16, 8.5, 45.8], [3.86, 4.57, 45.32], [6.44, 6.0, 44.74], [3.83, 7.44, 44.16], [3.32, 3.52, 43.69], [4.27, 6.22, 42.59], [2.86, 4.75, 42.13], [5.46, 3.32, 41.54], [4.77, 7.28, 40.96], [6.18, 5.8, 40.5], [5.23, 8.5, 39.4], [5.72, 4.58, 38.93], [4.51, 6.01, 38.35], [5.72, 7.44, 37.76], [5.22, 3.52, 37.3], [6.18, 6.22, 36.2], [4.77, 4.75, 35.74], [3.55, 3.32, 35.15], [6.68, 7.28, 34.56], [4.27, 5.8, 34.1], [7.13, 8.5, 33.0], [3.83, 4.59, 32.53], [6.43, 6.01, 31.95], [3.84, 7.44, 31.35], [3.31, 3.54, 30.9], [4.27, 6.24, 29.78], [2.9, 4.77, 29.27], [5.58, 3.26, 28.54], [5.04, 7.23, 28.18], [6.24, 5.77, 27.65], [0.78, 0.65, 48.92], [7.06, 10.12, 48.4], [5.73, 8.69, 48.17], [1.13, 1.86, 47.42], [6.3, 0.41, 46.82], [1.44, 3.11, 45.8], [5.76, 9.97, 45.32], [0.72, 0.61, 44.74], [5.74, 2.05, 44.16], [5.22, 8.91, 43.69], [6.18, 0.82, 42.59], [4.77, 10.14, 42.13], [7.37, 8.71, 41.54], [6.68, 1.88, 40.96], [0.46, 0.41, 40.5], [7.13, 3.11, 39.4], [7.63, 9.97, 38.93], [6.41, 0.62, 38.35], [7.63, 2.05, 37.76], [7.13, 8.91, 37.3], [0.46, 0.82, 36.2], [6.68, 10.14, 35.74], [5.46, 8.71, 35.15], [0.96, 1.88, 34.56], [6.18, 0.41, 34.1], [1.41, 3.11, 33.0], [5.75, 9.97, 32.55], [0.74, 0.62, 31.97], [5.78, 2.06, 31.41], [5.28, 8.89, 30.92], [6.34, 0.82, 29.95], [4.97, 10.19, 29.39], [7.58, 8.78, 28.5], [6.89, 1.84, 28.23], [0.61, 0.45, 27.78], [2.68, 6.04, 48.92], [1.34, 4.72, 48.4], [7.63, 3.3, 48.17], [3.04, 7.25, 47.42], [0.58, 5.81, 46.82], [3.35, 8.5, 45.8], [0.04, 4.57, 45.32], [2.63, 6.0, 44.74], [7.64, 7.44, 44.16], [7.13, 3.52, 43.69], [0.46, 6.22, 42.59], [6.68, 4.75, 42.13], [1.65, 3.32, 41.54], [0.96, 7.28, 40.96], [2.36, 5.8, 40.5], [1.41, 8.5, 39.4], [1.91, 4.58, 38.93], [0.7, 6.01, 38.35], [1.91, 7.44, 37.76], [1.41, 3.52, 37.3], [2.36, 6.22, 36.2], [0.96, 4.75, 35.74], [7.37, 3.32, 35.15], [2.87, 7.28, 34.56], [0.46, 5.8, 34.1], [3.32, 8.5, 33.0], [7.64, 4.59, 32.52], [2.63, 6.02, 31.94], [0.02, 7.43, 31.36], [7.13, 3.53, 30.89], [0.44, 6.2, 29.81], [6.7, 4.73, 29.25], [1.76, 3.3, 28.63], [1.17, 7.18, 28.18], [2.44, 5.78, 27.66]], "largest_force_eV_per_A": 0.104}, "notes_on_the_results": {"warnings": ["La₂Zr₂O₇'s bare levels, and so the dipole, are those of its partly filled plane, and may be far from a real surface's. So may the line-up, where the crystals hardly bond.", "Alone, the slab of Au₂O₃ has states deep in its gap, as a face that isn't fully reconstructed does. Its bare levels, the dipole and the work may therefore be far from a real surface's, and so may the line-up where the crystals hardly bond."]}, "run_times": ["structure search with the learned potential PET-MAD and D3 (250 atoms): 989 s on 16 vCPUs (AMD EPYC).", "r²SCAN+rVV10 potentials and edges of a bulk crystal in our DFT code, 2 runs (10 to 22 atoms): 9 to 10 s each on 16 vCPUs (AMD EPYC).", "HSE06 band edges of a bulk crystal in our DFT code (22 atoms): 13 s on 60 vCPUs (AMD EPYC).", "HSE06 band edges of a bulk crystal in our DFT code (10 atoms): 13 s on 16 vCPUs (AMD EPYC).", "r²SCAN+rVV10 relaxation of a slab in our DFT code, 3 runs (110 to 250 atoms): 72 to 1,858 s each on 16 vCPUs (AMD EPYC, Intel Xeon).", "r²SCAN+rVV10 single point of a slab in our DFT code, 3 runs (110 to 250 atoms): 107 to 1,547 s each on 16 vCPUs (AMD EPYC, Intel Xeon)."]}